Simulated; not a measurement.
{"material": "Imma Ca₃GeO(110) on Cmc2₁ Ag₂GeS₃(010)", "family": "junctions of semiconductors and insulators", "design": {"substrate": "Ag2GeS3", "film": "Ca3GeO", "fit": 1}, "method": "One abrupt interface between two stoichiometric slabs in vacuum, at 0 K, with the film strained to the substrate. Indices are on the axes of each space group's standard setting. Each crystal was relaxed beforehand in r²SCAN+rVV10 in VASP. The learned potential PET-MAD ranked its faces and endings, and with D3 chose the arrangement, and but for magnetic metals and some other magnets set the film's thinning and inner displacements and each slab's far face, which DFT holds as they are. r²SCAN+rVV10 in our DFT code (PAW, 480 eV, dipole correction) relaxed up to 6 Å on each side of the interface, and the same atoms of each slab alone, for up to three pairs of endings. The values are those of the pair with the highest work of separation less the cost of its two cuts, which is the potential's less what the bare slabs gain in DFT. Band edges are those of the unstrained bulk crystals in HSE06, plus any spin–orbit shift from r²SCAN in VASP, lined up by the atoms' potentials in each slab's middle, and followed to the interface along any field there.", "check_against_measurements": {"summary": "The valence offsets were compared with published measurements on 103 pairs, whatever face was measured, and the conduction offsets on 40, many of them derived from measured gaps. They were 0.91 and 0.93 eV off (root mean square). Half of the valence offsets were within 0.38 eV, but 19 missed by over 1 eV, and the worst by 3.9 eV. Sorted afterwards, those with a face that is said to be made neutral by a partly filled plane, or with a warning of a field, did no better than predicting no change, and those with a gap of over 6 eV were about 1.2 eV off. The work and the dipole are unchecked. About a fifth of the library was added after this comparison: most of its magnets, ordered alloys and semimetals, every crystal of over 24 atoms, and those with Pr, Nd or a noble gas.", "properties": {"valence offset": {"bar": "missed, with a mean error in a change of 0.92 eV, against a bar of 0.35 and 1.76 for predicting no change", "least_change_taken_as_resolved": "0.95 eV"}, "conduction offset": {"bar": "missed, with a mean error in a change of 0.70 eV, against a bar of 0.35 and 1.42 for predicting no change", "least_change_taken_as_resolved": "0.95 eV"}}}, "known_limit": "Our DFT code often warns that a k-mesh, which is shifted off Γ, lacks the crystal's symmetry. For 107 bulk crystals with that warning, the HSE06 gaps were within 0.1 eV of VASP's. Its effect on the slabs is untested.", "warnings": ["Nothing tests how far the two crystals would react in time, or whether this interface could be grown. Other faces, endings or oxygen contents can give very different values."], "caution": "Some of these results are doubtful; see the notes after them.", "substrate": {"formula": "Ag2GeS3", "space_group": "Cmc2_1", "lattice_lengths_A": [11.71, 6.995, 6.43], "face": "(010)", "cells_in_the_ending": 1, "outer_planes_before_relaxing": "Ag₂GeS, S₂ at 0.4 Å, GeS₂ at 1.2 Å, Ag₂S at 1.5 Å", "on_the_relaxed_bare_face": "each element's outermost atom lies at a depth of 0.0 Å for S, 0.9 Å for Ge and 1.0 Å for Ag", "hse06_gap_eV": 1.62, "r2scan_rvv10_gap_without_spin_orbit_coupling_eV": 0.92, "spin_orbit_coupling_included": true, "bare_ionisation_energy_eV": 6.19, "bare_electron_affinity_eV": 4.57}, "film": {"formula": "Ca3GeO", "space_group": "Imma", "lattice_lengths_A": [6.639, 9.387, 6.67], "face": "(110)", "cells_in_the_ending": 2, "outer_planes_before_relaxing": "O, Ca₆Ge₂ at 1.4 Å, O₂ at 2.7 Å", "on_the_relaxed_bare_face": "each element's outermost atom lies at a depth of 0.0 Å for O, 0.5 Å for Ca and 1.1 Å for Ge", "note": "The lattice lengths are the unstrained crystal's, and the bare levels the strained film's.", "hse06_gap_eV": 0.61, "r2scan_rvv10_gap_without_spin_orbit_coupling_eV": 0.4, "spin_orbit_coupling_included": true, "bare_ionisation_energy_eV": 3.27, "bare_electron_affinity_eV": 2.66}, "fit": "2 cells of Ca₃GeO(110) on 1 of Ag₂GeS₃(010), with [001] along [001], in 75.3 Å² and 174 atoms; the film is strained by +1.8% and −3.6% in the plane and +0.6% along its normal", "values": {"valence_offset_eV": 1.12, "conduction_offset_eV": 0.11, "work_of_separation_J_per_m2": 1.97, "shortest_distance_across_A": 1.85, "interface_dipole_eV": -1.8, "alignment": "between types I and II, as the two conduction edges are nearly level"}, "standard_errors": {"valence_offset_eV": 0.2, "conduction_offset_eV": 0.2, "interface_dipole_eV": 0.2}, "definitions": {"valence_offset_eV": "The film's valence edge less the substrate's.", "conduction_offset_eV": "The film's conduction edge less the substrate's.", "work_of_separation_J_per_m2": "The energy to part the interface into two relaxed slabs, with the film still strained.", "shortest_distance_across_A": "The shortest distance between an atom of the substrate and one of the film.", "interface_dipole_eV": "How far joining raises the film's levels against the substrate's, from where a common vacuum level puts them.", "standard_errors": "Rough allowances for tied endings, a field in a slab, charge in r²SCAN's bands or a semimetal's gap on the k-mesh. They aren't statistical, and leave out the method's own error."}, "search": ["the learned potential PET-MAD, with D3's dispersion, relaxed 32 placings of 2 pairs of endings, and has a work of separation of 2.03 J/m² for this one", "Ag₂GeS₃ ends, before relaxing and in one cell of its face, in Ag₂GeS, S₂ at 0.4 Å, GeS₂ at 1.2 Å, Ag₂S at 1.5 Å", "Ca₃GeO(110) is made neutral by a partly filled outer plane, and ends, before relaxing and in 2 cells of its face, in O, Ca₆Ge₂ at 1.4 Å, O₂ at 2.7 Å"], "other_endings": ["in the same DFT with Ca₃GeO ending in Ca₃Ge, O₂ at 1.4 Å, Ca₆Ge₂ at 2.7 Å, which ranks 0.10 J/m² behind: valence offset +1.62 eV, conduction offset +0.61 eV, dipole −1.94 eV and work of separation 1.78 J/m², with a bare ionisation energy of 2.64 eV for Ca₃GeO and Ge–Ag nearest across (its joined cell's furthest atom, of Ag, moved 1.93 Å; less sure, for charge in r²SCAN's own bands, a rearranged joined cell and the start of a reaction or of mixing)"], "bonding": "shortest distance across 1.85 Å (O–Ge, the film's atom first); contacts within 1.17 times their covalent radii and 0.7 Å of both atoms' shortest: O–Ge 1.3 per nm² at 1.85 Å, Ge–S 1.3 per nm² at 2.30 Å, Ge–Ag 1.3 per nm² at 2.55 Å, Ca–S 17.3 per nm² at 2.66–3.10 Å, Ca–Ag 2.7 per nm² at 3.19–3.27 Å", "structure": {"cell_A": [[6.43, 0.0, 0.0], [0.0, 11.71, 0.0], [0.0, 0.0, 61.44]], "symbols": "S Ag Ag Ge S S S S Ge Ag Ag S S Ag Ag Ge S S S S Ge Ag Ag S S Ag Ag Ge S S S S Ge Ag Ag S S Ag Ag Ge S S S S Ge Ag Ag S S Ag Ag Ge S S S S Ge Ag Ag S S Ag Ag Ge S S S S Ge Ag Ag S S Ag Ag Ge S S S S Ge Ag Ag S O Ca Ca Ca Ge Ca Ge Ca Ca O O Ca Ca Ca Ge Ca Ge Ca Ca O O Ca Ca Ca Ge Ca Ge Ca Ca O O Ca Ca Ca Ge Ca Ge Ca Ca O O Ca Ca Ca Ge Ca Ge Ca Ca O O Ca Ca Ca Ge Ca Ge Ca Ca O O Ca Ca Ca Ge Ca Ge Ca Ca O O Ca Ca Ca Ge Ca Ge Ca Ca O O Ca Ca Ca Ge Ca Ge Ca Ca O", "substrate_atoms": 84, "positions_from_the_learned_potential_A": [[1.33, 0.0, 6.87], [2.88, 3.69, 7.84], [2.87, 8.01, 7.84], [3.26, 0.0, 7.74], [0.58, 4.07, 7.14], [0.57, 7.64, 7.14], [4.38, 1.79, 8.11], [4.38, 9.92, 8.11], [0.15, 5.86, 8.28], [0.55, 1.87, 8.43], [0.55, 9.85, 8.43], [4.2, 5.86, 8.49], [1.04, 5.86, 10.43], [3.25, 9.85, 10.38], [3.24, 1.85, 10.38], [3.37, 5.85, 10.61], [0.78, 9.85, 10.91], [0.78, 1.86, 10.91], [3.93, 7.7, 11.62], [3.93, 4.01, 11.62], [0.18, 0.0, 11.86], [6.42, 7.66, 11.95], [6.42, 4.05, 11.95], [4.28, 0.0, 12.0], [1.06, 0.0, 13.97], [3.21, 4.05, 14.02], [3.21, 7.66, 14.02], [3.4, 0.0, 14.1], [0.72, 4.01, 14.34], [0.72, 7.7, 14.34], [3.93, 1.85, 15.12], [3.93, 9.86, 15.12], [0.18, 5.85, 15.36], [6.42, 1.8, 15.44], [6.42, 9.91, 15.44], [4.28, 5.85, 15.49], [1.06, 5.85, 17.47], [3.21, 9.91, 17.52], [3.21, 1.8, 17.52], [3.4, 5.85, 17.6], [0.72, 9.86, 17.84], [0.72, 1.85, 17.84], [3.93, 7.7, 18.62], [3.93, 4.01, 18.62], [0.18, 0.0, 18.86], [6.42, 7.66, 18.94], [6.42, 4.05, 18.94], [4.28, 0.0, 18.99], [1.06, 0.0, 20.97], [3.21, 4.05, 21.02], [3.21, 7.66, 21.02], [3.4, 0.0, 21.1], [0.72, 4.01, 21.34], [0.72, 7.7, 21.34], [3.93, 1.85, 22.12], [3.93, 9.86, 22.12], [0.18, 5.85, 22.36], [6.42, 1.8, 22.44], [6.42, 9.91, 22.44], [4.28, 5.85, 22.49], [1.06, 5.85, 24.46], [3.21, 9.91, 24.51], [3.21, 1.8, 24.51], [3.4, 5.85, 24.6], [0.73, 9.91, 24.79], [0.73, 1.81, 24.85], [3.91, 7.7, 25.63], [3.92, 4.02, 25.7], [0.03, 11.69, 25.83], [6.39, 7.77, 25.8], [0.06, 3.95, 26.0], [4.25, 0.15, 26.06], [0.7, 11.48, 27.98], [2.8, 4.02, 27.93], [3.34, 6.79, 27.95], [3.04, 10.36, 27.95], [0.31, 3.76, 28.63], [0.83, 7.34, 28.09], [3.71, 0.22, 29.58], [3.75, 8.57, 29.75], [5.6, 5.92, 28.84], [5.0, 1.92, 28.05], [6.41, 9.51, 29.59], [3.68, 3.41, 30.38], [3.33, 0.52, 54.57], [2.17, 10.88, 53.48], [4.69, 5.36, 53.5], [2.86, 2.37, 53.68], [3.09, 8.08, 53.43], [6.11, 8.45, 53.51], [6.34, 2.89, 53.42], [5.31, 0.22, 54.04], [1.46, 5.54, 53.3], [3.11, 4.5, 52.2], [6.42, 10.38, 52.41], [1.4, 9.18, 50.84], [4.67, 3.32, 50.92], [3.32, 6.45, 50.78], [3.15, 0.58, 50.77], [0.12, 0.61, 50.95], [6.34, 6.49, 50.83], [4.62, 9.61, 50.87], [1.5, 3.61, 50.75], [3.1, 8.42, 49.47], [6.33, 2.54, 49.47], [1.52, 7.26, 48.23], [4.73, 1.41, 48.23], [2.89, 10.36, 48.14], [3.09, 4.49, 48.13], [6.1, 4.5, 48.14], [6.3, 10.35, 48.13], [4.73, 7.59, 48.02], [1.51, 1.73, 48.02], [3.12, 0.59, 46.77], [6.33, 6.44, 46.77], [1.5, 5.3, 45.51], [4.72, 11.15, 45.51], [3.35, 2.53, 45.4], [3.14, 8.39, 45.41], [0.13, 8.39, 45.4], [6.36, 2.54, 45.41], [4.72, 5.63, 45.3], [1.5, 11.48, 45.3], [3.12, 4.49, 44.05], [6.33, 10.35, 44.05], [1.52, 3.36, 42.78], [4.73, 9.21, 42.78], [2.89, 6.45, 42.69], [3.09, 0.59, 42.68], [6.1, 0.6, 42.69], [6.3, 6.44, 42.68], [4.73, 3.68, 42.57], [1.51, 9.54, 42.57], [3.12, 8.39, 41.32], [6.33, 2.54, 41.32], [1.5, 1.39, 40.06], [4.72, 7.25, 40.06], [3.35, 10.34, 39.95], [3.14, 4.49, 39.95], [0.13, 4.48, 39.95], [6.36, 10.34, 39.95], [4.72, 1.72, 39.85], [1.5, 7.58, 39.85], [3.12, 0.59, 38.59], [6.33, 6.44, 38.59], [1.52, 11.16, 37.33], [4.73, 5.31, 37.33], [2.89, 2.55, 37.23], [3.09, 8.39, 37.22], [6.1, 8.4, 37.23], [6.3, 2.54, 37.22], [4.73, 11.49, 37.11], [1.51, 5.63, 37.11], [3.07, 4.47, 35.93], [6.33, 10.32, 35.91], [1.36, 9.07, 34.44], [4.69, 3.39, 34.66], [3.21, 6.42, 34.39], [3.18, 0.62, 34.67], [0.22, 0.53, 34.32], [6.34, 6.36, 34.6], [4.57, 9.61, 34.54], [1.44, 3.49, 34.41], [3.18, 8.44, 33.21], [6.14, 2.53, 33.17], [1.67, 7.09, 30.76], [4.56, 1.36, 32.01], [2.89, 10.22, 31.7], [2.87, 4.66, 32.14], [6.06, 4.35, 31.73], [6.37, 10.41, 32.02], [4.98, 7.62, 31.95], [1.46, 1.59, 29.92], [6.02, 6.21, 30.59]], "relaxed_positions_A": [[1.33, 0.0, 6.87], [2.88, 3.69, 7.84], [2.87, 8.01, 7.84], [3.26, 0.0, 7.74], [0.58, 4.07, 7.14], [0.57, 7.64, 7.14], [4.38, 1.79, 8.11], [4.38, 9.92, 8.11], [0.15, 5.86, 8.28], [0.55, 1.87, 8.43], [0.55, 9.85, 8.43], [4.2, 5.86, 8.49], [1.04, 5.86, 10.43], [3.25, 9.85, 10.38], [3.24, 1.85, 10.38], [3.37, 5.85, 10.61], [0.78, 9.85, 10.91], [0.78, 1.86, 10.91], [3.93, 7.7, 11.62], [3.93, 4.01, 11.62], [0.18, 0.0, 11.86], [6.42, 7.66, 11.95], [6.42, 4.05, 11.95], [4.28, 0.0, 12.0], [1.06, 0.0, 13.97], [3.21, 4.05, 14.02], [3.21, 7.66, 14.02], [3.4, 0.0, 14.1], [0.72, 4.01, 14.34], [0.72, 7.7, 14.34], [3.93, 1.85, 15.12], [3.93, 9.86, 15.12], [0.18, 5.85, 15.36], [6.42, 1.8, 15.44], [6.42, 9.91, 15.44], [4.28, 5.85, 15.49], [1.06, 5.85, 17.47], [3.21, 9.91, 17.52], [3.21, 1.8, 17.52], [3.4, 5.85, 17.6], [0.72, 9.86, 17.84], [0.72, 1.85, 17.84], [3.93, 7.7, 18.62], [3.93, 4.01, 18.62], [0.18, 0.0, 18.86], [6.42, 7.66, 18.94], [6.42, 4.05, 18.94], [4.28, 0.0, 18.99], [1.06, 0.0, 20.97], [3.21, 4.05, 21.02], [3.21, 7.66, 21.02], [3.4, 0.0, 21.1], [0.72, 4.01, 21.34], [0.72, 7.7, 21.34], [3.93, 1.85, 22.12], [3.93, 9.86, 22.12], [0.18, 5.85, 22.36], [6.42, 1.8, 22.44], [6.42, 9.91, 22.44], [4.28, 5.85, 22.49], [1.06, 5.85, 24.46], [3.21, 9.91, 24.51], [3.21, 1.8, 24.51], [3.4, 5.85, 24.6], [0.73, 9.9, 24.77], [0.74, 1.82, 24.85], [3.9, 7.7, 25.63], [3.92, 4.02, 25.71], [0.04, 11.68, 25.82], [6.39, 7.77, 25.8], [0.06, 3.94, 26.05], [4.26, 0.17, 26.07], [0.74, 11.39, 27.95], [2.75, 4.0, 27.94], [3.35, 6.75, 27.97], [3.1, 10.33, 27.94], [0.27, 3.7, 28.71], [0.87, 7.31, 28.09], [3.74, 0.23, 29.59], [3.8, 8.57, 29.76], [5.62, 5.92, 28.84], [4.93, 1.97, 28.01], [6.4, 9.58, 29.7], [3.57, 3.36, 30.44], [3.29, 0.49, 54.61], [2.13, 10.85, 53.52], [4.64, 5.33, 53.54], [2.82, 2.34, 53.72], [3.05, 8.05, 53.47], [6.07, 8.42, 53.55], [6.29, 2.85, 53.46], [5.26, 0.18, 54.08], [1.42, 5.51, 53.33], [3.06, 4.47, 52.24], [6.38, 10.34, 52.44], [1.36, 9.15, 50.87], [4.62, 3.29, 50.96], [3.27, 6.42, 50.81], [3.1, 0.55, 50.81], [0.08, 0.58, 50.99], [6.29, 6.46, 50.86], [4.57, 9.58, 50.91], [1.45, 3.58, 50.79], [3.06, 8.39, 49.51], [6.28, 2.51, 49.51], [1.47, 7.23, 48.27], [4.69, 1.38, 48.27], [2.84, 10.33, 48.18], [3.04, 4.46, 48.17], [6.06, 4.47, 48.18], [6.26, 10.32, 48.17], [4.68, 7.56, 48.06], [1.47, 1.7, 48.06], [3.07, 0.56, 46.81], [6.29, 6.41, 46.81], [1.45, 5.27, 45.55], [4.67, 11.12, 45.55], [3.3, 2.5, 45.44], [3.1, 8.36, 45.44], [0.08, 8.36, 45.44], [6.31, 2.5, 45.44], [4.67, 5.6, 45.34], [1.46, 11.45, 45.34], [3.07, 4.46, 44.08], [6.29, 10.31, 44.08], [1.47, 3.33, 42.82], [4.69, 9.18, 42.82], [2.84, 6.42, 42.72], [3.04, 0.56, 42.71], [6.06, 0.57, 42.72], [6.26, 6.41, 42.71], [4.68, 3.65, 42.6], [1.47, 9.51, 42.6], [3.07, 8.36, 41.35], [6.29, 2.51, 41.35], [1.45, 1.36, 40.1], [4.67, 7.22, 40.1], [3.3, 10.31, 39.98], [3.1, 4.45, 39.99], [0.08, 4.45, 39.98], [6.31, 10.31, 39.99], [4.67, 1.69, 39.88], [1.46, 7.55, 39.88], [3.07, 0.55, 38.63], [6.29, 6.41, 38.63], [1.47, 11.13, 37.36], [4.69, 5.28, 37.36], [2.84, 2.52, 37.27], [3.04, 8.36, 37.26], [6.06, 8.37, 37.27], [6.26, 2.51, 37.26], [4.68, 11.46, 37.15], [1.47, 5.6, 37.15], [3.03, 4.46, 35.94], [6.29, 10.31, 35.93], [1.35, 9.11, 34.49], [4.68, 3.44, 34.67], [3.12, 6.45, 34.46], [3.14, 0.6, 34.66], [0.15, 0.56, 34.39], [6.24, 6.36, 34.67], [4.57, 9.55, 34.56], [1.44, 3.48, 34.42], [3.14, 8.44, 33.22], [6.14, 2.55, 33.19], [1.69, 7.12, 30.76], [4.56, 1.37, 32.03], [2.91, 10.22, 31.73], [3.0, 4.76, 32.19], [6.1, 4.31, 31.69], [6.36, 10.45, 32.1], [4.96, 7.56, 31.98], [1.4, 1.47, 29.87], [6.07, 6.2, 30.61]], "largest_force_eV_per_A": 0.046}, "notes_on_the_results": {"warnings": ["Ca₃GeO's bare levels, and so the dipole, are those of its partly filled plane, and may be far from a real surface's. So may the line-up, where the crystals hardly bond.", "In r²SCAN's narrower gaps the two crystals' bands overlap, so charge that passes between them may make the offsets too small.", "The joined cell has rearranged, moving an atom of S in Ag₂GeS₃ by 2.8 Å and an atom of Ca in Ca₃GeO by 1.8 Å, and another search could end elsewhere.", "The crystals have begun to react or mix, and the values include that. These atoms have lost at least half of their shortest bonds to their own crystal, and are bonded to the other: 1 S of Ag₂GeS₃ (from Ge to Ge) and 2 Ca of Ca₃GeO (from O to S)."]}, "run_times": ["structure search with the learned potential PET-MAD and D3 (174 atoms): 423 s on 16 vCPUs (Intel Xeon).", "r²SCAN+rVV10 potentials and edges of a bulk crystal in our DFT code, 2 runs (10 to 12 atoms): 7 to 11 s each on 16 vCPUs (AMD EPYC).", "HSE06 band edges of a bulk crystal in our DFT code, 2 runs (10 to 12 atoms): 8 to 14 s each on 16 vCPUs (AMD EPYC).", "r²SCAN+rVV10 relaxation of a slab in our DFT code, 5 runs (84 to 174 atoms): 159 to 2,573 s each on 16 vCPUs (AMD EPYC, Intel Xeon).", "r²SCAN+rVV10 single point of a slab in our DFT code, 5 runs (84 to 174 atoms): 55 to 1,037 s each on 16 vCPUs (AMD EPYC, Intel Xeon)."]}